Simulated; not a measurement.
{"property": "local vibrational modes of a defect", "host": "monoclinic HfO₂", "formula": "HfO2", "defect": "Nb on a site of Hf paired with Si on a site of Hf", "symbol": "Nb_Hf–Si_Hf", "charge": "0", "space_group_of_the_host": "P2_1/c", "series": ["Local modes of Si on a site of Hf paired with another defect, in monoclinic HfO₂", "Local modes of Nb_Hf–Si_Hf in monoclinic HfO₂, by charge", "Local modes of Nb_Hf–Si_Hf(0) across hosts"], "method": "Every value is calculated by DFT, and not measured, in the plane-wave PAW program VASP 6.6.1, and is in the meta-GGA r²SCAN unless it's under another method's name. The cell has 96 sites, on the lattice of r²SCAN in our DFT code, with one mean-value k-point, a cutoff of 500 eV and the PAW files Hf_sv_GW, Nb_sv_GW, O_GW_new and Si. Each run began with a rough one in PBEsol. The form and spin that it starts from were the lowest at this charge in HSE06, in a search of many sites, shapes and spins in our DFT code, on an earlier build, in which this charge is stable for some Fermi levels. That leaves out states whose carrier spreads into the host's bands. Such a search misses a lower form in about 4% of cases. r²SCAN relaxed that start, and moved the light atom (Si#1) by ±0.02 Å along three axes. The other force constants began as the perfect supercell's in r²SCAN, with guessed springs for new bonds. Those that a local mode needs were then calculated, by further moves along it, until at least 95% of it lay along calculated moves. That analysis is by our own code. To compare methods, the screened hybrid HSE06 and the GGAs PBEsol and RPBE were each set to relax the defect in that cell, and to move it there along the highest of those modes, up to three (only the highest of a degenerate set), allowing for a small change in their shape. All keep that one lattice. Each method's own would change its values. There is no dispersion term, spin–orbit coupling, temperature or zero-point expansion of the lattice.", "lab_check": "For modes of heavier atoms, r²SCAN passed a check against 45 measured lines in semiconductors, with none in an oxide. It found no mode for one. Its harmonic values of the rest were 2.0% off on average and 9% at worst, and its changes between defects in one host were 8% off, with the right sign in 269 of the 270 that were over 3%. HSE06 was about 2% off, and PBEsol and RPBE 3 to 4% too low. Over both H and heavier atoms, 45 isotope shifts were 4.6% off. Most of the measured lines were read in abstracts, reviews and tables, and no mode in a gap of the host's bands was among them.", "known_error": "In 95 defects in oxides, nitrides and other crystals with wide gaps, a cell of about twice this size changed local modes by 0.5% on average and 2.6% at most, but for one that relaxed otherwise. A 2×2×2 k-mesh changed those of about 120 defects by 0.2% on average and 3% at most. Harder PAW files at 950 eV changed 115 defects' modes by 0.5% on average and 7% at most. Moving every atom changed three defects' by at most 0.2%. A mode near a band's edge can count as local in one cell and not in another, and one can be missed if it's weakly localised, above all in a gap, or if it lies mostly on a displaced neighbour. Under 1,000 cm⁻¹ HSE06's values, which come from its forces, are now and then rough. ", "definitions": "A local mode here lies outside the perfect crystal's phonon bands (over 1% above their top, or in a gap and 2.5% clear of them), and has at least 30% of its kinetic energy on the light atoms and their neighbours. The defect's other atoms may have modes of their own, which are given apart, and only where they were calculated and lie over 2% above the bands. The point group is that of the atoms within about 3 Å of the defect, to 0.05 Å. Modes that it makes degenerate are given as one, at their mean, since the cell's shape and its k-points can split them, and can lower the point group too. Wavenumbers are harmonic unless they're called anharmonic, and are for each element's commonest isotope. Whether a mode shows in infrared absorption or Raman scattering isn't calculated. A light atom's force constants and own wavenumbers are with every other atom held, along its three principal axes, and aren't lines of a spectrum. Its quartiles are those of the wavenumbers among which its kinetic energy along that axis is shared once all atoms move. Inside the host's bands these are rough, since they rest mostly on the perfect crystal's force constants, and are no sharp lines. A small v is a vacancy.", "structure_in_r²SCAN": {"shape": "One Si lies 0.56 Å from a 7-fold site of Hf, with 4 O at 1.64 to 1.71 Å. One Nb lies on a 7-fold site of Hf, with 7 O at 2.01 to 2.26 Å. Those two atoms are 3.82 Å apart.", "point_group": "C1", "atoms_Å": {"Si#1": "0.000 0.000 0.000", "O#2": "1.267 -1.001 0.299", "O#3": "0.593 1.359 -0.741", "O#4": "-1.035 -0.929 -0.970", "O#5": "0.037 0.590 1.609", "Nb#6": "-2.738 2.641 -0.371"}, "largest_force_left_eV/Å": 0.008}, "electrons_in_r²SCAN": {"net_spin_μB": 1, "moments_in_the_atoms'_spheres_μB": {"Nb#6": 0.69}, "least_gap_within_one_spin_at_the_k_point_eV": 0.92, "energies_of_other_net_spins_above_it_unrelaxed_eV": {"3 μB": 4.33}}, "top_of_the_host's_phonon_bands_in_r²SCAN": "820 cm⁻¹, from the force constants of a perfect cell of 144 sites. Those lack the long-range field of the longest longitudinal optical waves, which may lie higher, or in a gap. Without that field a gap among the optical bands can also close, and a mode in it then isn't listed.", "local_modes": [{"r²SCAN_wavenumber_cm⁻¹": 945, "degeneracy": 1, "lies": "15% above the host's phonon bands", "motion": "It mainly stretches O#2–Si#1.", "shares_of_its_kinetic_energy": {"O#2": 0.74, "Si#1": 0.18, "O#5": 0.04}, "moves_for_a_longest_of_1": {"Si#1": "-0.27 0.23 -0.11", "O#2": "0.74 -0.67 0.03", "O#5": "-0.06 0.12 0.19"}, "changes_of_bonds_with_those_moves": {"Si#1–O#2": 1.35, "Si#1–O#3": -0.1, "Si#1–O#5": 0.25}, "isotopes_in_r²SCAN": [{"change": "³⁰Si in place of ²⁸Si at Si#1", "wavenumber_cm⁻¹": 939, "shift_cm⁻¹": -5.3}, {"change": "¹⁸O in place of ¹⁶O at O#2", "wavenumber_cm⁻¹": 906, "shift_cm⁻¹": -38.7}], "by_method_cm⁻¹": {"r²SCAN": 945, "HSE06": 944, "PBEsol": 911, "RPBE": 925}, "methods'_range_as_%_of_their_mean": 3.6}, {"r²SCAN_wavenumber_cm⁻¹": 866, "degeneracy": 1, "lies": "6% above the host's phonon bands, but so near them that the longest longitudinal optical waves, which the cell lacks, may reach it", "motion": "It mainly stretches O#3–Si#1.", "shares_of_its_kinetic_energy": {"O#3": 0.59, "Si#1": 0.24, "O#5": 0.04}, "moves_for_a_longest_of_1": {"Si#1": "-0.14 -0.45 0.12", "O#2": "0.05 -0.05 -0.02", "O#3": "0.30 0.78 -0.55", "O#4": "0.04 0.06 0.02", "O#5": "-0.06 0.12 0.23"}, "changes_of_bonds_with_those_moves": {"Si#1–O#2": -0.12, "Si#1–O#3": 1.46, "Si#1–O#4": -0.33, "Si#1–O#5": 0.3}, "isotopes_in_r²SCAN": [{"change": "³⁰Si in place of ²⁸Si at Si#1", "wavenumber_cm⁻¹": 859, "shift_cm⁻¹": -7.0}, {"change": "¹⁸O in place of ¹⁶O at O#3", "wavenumber_cm⁻¹": 839, "shift_cm⁻¹": -27.1}], "by_method_cm⁻¹": {"r²SCAN": 866, "HSE06": 873, "PBEsol": 833, "RPBE": 838}, "methods'_range_as_%_of_their_mean": 4.7}], "light_atoms_in_r²SCAN": [{"atom": "Si#1", "neighbours_Å": {"O#2": 1.642, "O#3": 1.657, "O#4": 1.696, "O#5": 1.714}, "principal_axes": [{"axis": "0.55 -0.60 0.58", "force_constant_eV/Å²": 40.1, "own_wavenumber_cm⁻¹": 625, "quartiles_cm⁻¹": [370, 540, 780]}, {"axis": "0.47 0.80 0.38", "force_constant_eV/Å²": 37.0, "own_wavenumber_cm⁻¹": 600, "quartiles_cm⁻¹": [340, 540, 760]}, {"axis": "0.69 -0.07 -0.72", "force_constant_eV/Å²": 26.5, "own_wavenumber_cm⁻¹": 508, "quartiles_cm⁻¹": [280, 420, 640]}]}], "bonds_by_method_Å": {"mean from Si#1 to O#2, O#3 and O#4": {"r²SCAN": 1.665, "HSE06": 1.661, "PBEsol": 1.681, "RPBE": 1.68}}, "host_crystal": {"primitive_cell_Å": ["5.1136 0.0000 -0.0068", "0.0000 5.1816 0.0000", "-0.8647 0.0000 5.2237"], "supercell_matrices": {"96 sites": [[0, 0, -2], [2, 0, 1], [-1, -2, 0]]}}, "run_times": ["r²SCAN relaxation, force constants and local modes, in VASP, in the small cell (96 atoms): 6,910 s on 32 vCPUs (AMD EPYC).", "HSE06 relaxation and displacements, in VASP, in the small cell (96 atoms): 39,293 s on 32 vCPUs (AMD EPYC).", "PBEsol relaxation and displacements, in VASP, in the small cell (96 atoms): 1,358 s on 32 vCPUs (AMD EPYC).", "RPBE relaxation and displacements, in VASP, in the small cell (96 atoms): 1,267 s on 32 vCPUs (AMD EPYC).", "r²SCAN single point at another spin, in VASP, in the small cell (96 atoms): 171 s on 32 vCPUs (AMD EPYC)."]}